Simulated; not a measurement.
{"formula": "ScZr2Rh5", "space_group": "Pbam", "property": "orbital make-up of the electronic states", "method": {"name": "r²SCAN, with Löwdin's projections of the states", "program": "our DFT code", "known_error": "In our tests on 61 crystals, our DFT code and VASP agreed within 0.05 eV on a centre and 1 point on a share nine times in ten, but another choice of orbitals often changes a share by 10 to 60% of itself, and typically moves a centre by 0.1 eV, or by 0.3 for an early metal's d and 0.7 for a metal's p."}, "notes": ["Our DFT code projects the states on free atoms' orbitals, made orthogonal by Löwdin's method, and our own script averages over energy, so counts and shares are approximate.", "A shell's centre is the mean energy of the middle 80% of its filled states, over all its element's atoms, and its marks are the means around their 10% and 90% points. Its count includes its share of the bonds, so a formally empty shell has one too.", "Energies are from the Fermi level, and states are counted down to −12 eV, or −17 for Sc 3d and Zr 4d. A shell may have gaps between its marks, so its centre is a mean and needn't be a level. Weight in a distant band can pull a mark far out, and the centre too.", "Densities of states are of both spins, and are converged to about 5%, except beside narrow peaks and in dips. Those at the Fermi level are averaged over about 0.1 eV, so beside a steep edge they take in its tail.", "The rest of the states lies in shells that aren't named, such as most elements' outer s, or in no orbital, as between the atoms. Most metals' empty p shells aren't projected on, so their neighbours' counts and shares take in part of that weight.", "The d shell of Sc is wide enough to take in part of the neighbours' states, so its weight in the filled states and at the Fermi level can be too high."], "structure": {"cell": {"a": 5.57, "b": 10.932, "c": 4.228}, "sites": [["Sc", "2a", 0, 0, 0], ["Zr", "4h", 0.1605, 0.3553, 0.5], ["Rh", "2c", 0, 0.5, 0], ["Rh", "4g", 0.0899, 0.7527, 0], ["Rh", "4h", 0.1836, 0.109, 0.5]], "relaxed_in": "r²SCAN", "starting_structure": "a guess, made by putting other elements into another crystal's structure, and relaxing or resizing it with learned potentials"}, "values": {"filled_shells": {"Sc 3d": {"electrons_per_atom": 1.7, "centre_eV": -2.52, "lower_mark_eV": -4.3, "upper_mark_eV": -0.7}, "Zr 4d": {"electrons_per_atom": 2.9, "centre_eV": -2.9, "lower_mark_eV": -4.5, "upper_mark_eV": -0.7}, "Rh 4d": {"electrons_per_atom": 8.3, "centre_eV": -2.58, "lower_mark_eV": -4.2, "upper_mark_eV": -0.9}}, "states_at_the_fermi_level_per_eV_per_atom": 0.64, "mean_states_per_eV_per_atom_in_ranges_from_the_fermi_level": {"−1.5 to 0 eV": 0.95, "−0.3 to 0 eV": 0.67, "0 to 0.3 eV": 0.47, "0 to 1.5 eV": 0.47}, "shares_at_the_fermi_level_percent": {"Rh 4d": 67, "Zr 4d": 14, "Sc 3d": 4, "the rest": 15}, "states_at_the_fermi_level_per_eV_per_atom_of_its_element": {"Sc 3d": 0.2, "Zr 4d": 0.37, "Rh 4d": 0.69}}, "ground_state": {"method": "r²SCAN", "program": "our DFT code", "energy_above_hull_meV_per_atom": 12, "magnetic_order": "none"}, "notes_on_the_results": {"notes": ["Within 1.5 eV of the Fermi level the density of states, per eV and atom and averaged over about 0.1 eV, is highest (1.55) at the lower end of that range. Within 1.5 eV of the Fermi level it is lowest (0.19) at +0.60 eV."]}, "run_times": {"this_property": ["Our DFT code, r²SCAN single point with density of states (16 atoms, 252 k-points, 1,152-point k-mesh for the density of states): 1.7 min on 16 vCPUs (Intel Xeon)."]}}